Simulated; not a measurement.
{"series": "Thermal ALD on Ru(10-15) from Ru(acac)3", "what_changes": "the co-reactant", "about": "These values are gathered from the members' own records, and the series may have further members that aren't given here. A pair of members is compared in the methods that have both. The methods disagree on it if two put it in opposite orders, each by more than any stated margin, and it's otherwise too close to tell if one is within that margin. Signs are counted likewise. A percentage is null where the mean size is within the margin. Agreement between methods doesn't show that they're right.", "quantities": [{"quantity": "the lowest temperature at which the film grows, limited or not, in K", "methods_and_checks": ["Our own mean-field simulations of thermal ALD on one face of the film, every 25 °C from 50 to 650 °C, with rate constants from plane-wave DFT: rev-vdW-DF2's structures and vibrations, and each functional's single points. Doses are 10 Pa of the precursor for 2 s and 100 Pa of each co-reactant for 10 s. optB88-vdW is close kin to rev-vdW-DF2, and RPBE has no dispersion, which can give a molecule a false barrier to landing. The model has only the film's own surface and buries free carbon only where a quantity says so, so it can miss the decomposition that ends a real window. It assumes that by-products never return, so that an uphill cycle can run, that a dose of Si or B limits itself, and that just one layer of a compound film can react in a cycle, and mixes freely. It also assumes that H and a co-reactant's own species don't crowd the precursor's, though in DFT's layers they do. Many windows rest on that, so a note gives rev-vdW-DF2's value with shared crowding where it differs. Each cycle has its own list of steps, whose choice can change a carbon-bearing precursor's growth hundreds of times, and decide whether there is any. A full layer can jam, since a step's products need their whole size in it, which can give a false lack of growth. Growth can be very sensitive to those sizes: making one residue 7% smaller cut one cycle's a hundredfold, and giving fragments that differ only in H their own sizes, in place of one, moved some onsets by over 200 K, in several functionals alike. Growth counts as the film's where it's near its composition, the precursor doesn't go on depositing with its residues, and no one foreign solid stays favoured, with over one atom a nm² of its foreign elements on the face, through all the doses (in unlimited growth, the precursor's) of the last cycle, or of most of the last ones where they swing. One usually is after some dose, so a real film may be impure. Growth doesn't count as self-limited where a longer dose of the precursor, or of a co-reactant with Al or Zn, was found to raise the deposit steeply, to several layers. All four functionals put every checked deposition from a halide, a carbonyl or RuO4 too far uphill, by about half of its enthalpy's mean size, so a lack of growth, or etching, may be false even where they agree. This model missed our pass mark against published processes (70% of each outcome right, and temperatures within 50 K, better than guessing their median and 75% in order). So did an earlier version, whose cases guided its changes. It ran at its own doses, on flat faces, and is fitted to no case, but wasn't built blind to any. Growth counted, self-limited or not, at any temperature that the paper tried, unless one foreign solid stayed favoured. The figures are rev-vdW-DF2's. Its new cases are too few for a pass. Of 6 processes that grew the metal, it grew it in 3, but all of those are just old cases with one more dose. In 6 that grew an oxide or a nitride, it grew no metal, but nothing else either. For 7 precursors, its temperatures of decomposition were a mean 219 K from the published ones (42% of the absolute temperature; +162 K with its sign), or 120 K (23%; +40 K) if their carbon can become graphite, against 85 K for guessing their median. Many of the published ones are only upper bounds, and one is disputed. On the old cases, which are no test of the changes, it grew the metal in 19 of the 24 that did (RPBE in 4, and rev-vdW-DF2 in 2 if every adsorbate crowds every other), and wrongly in 3 of the 11 that didn't. It was off by 78 K (16%; +58 K) in 18 lowest reported temperatures of growth, against 47 K for guessing, and by 267 K (50%; +255 K) in 8 of decomposition, or 126 K (24%; +37 K) with graphite, against 86 K. Temperatures outside 50 to 650 °C count as those ends, and without graphite 9 of the 15 precursors didn't decompose below 650 °C. Most of the processes that grew the metal burn the ligands of Ru, Rh or Ir, and none confirms the model's growth from a chloride, or of a silicide or an aluminide. The model also missed our pass mark on published processes for Co, Cu, Ni, Pt, W and four nitrides, with no silicide or aluminide among them. They were listed beforehand, but the model was then changed after runs on closely related cycles, and a few weren't calculated. In rev-vdW-DF2 it grew the metal in 13 of 15 that did (7 if every adsorbate crowds every other, and 4 in RPBE), though two of those were only a Cu precursor's own decomposition. The count stayed at 13 until more of nitrogen's steps were added, which made it 14, but that came after these results had been seen, so the gain is no test. It grew the metal in just 2 of 12 more that had been set aside as poorer tests. It grew a conducting nitride in 2 of 10 that did, and only from 450 °C. Of 28 that gave an oxide, another nitride or nothing, it wrongly grew the conductor in 11 (4 with that crowding), and nothing in 14. With O₂ or O₃ as the only co-reactant, all 12 processes of Co, Cu, Ni and W really gave oxides, but it gave the metal in 7. It was off by a mean 122 K (23% of the absolute temperature; +89 K with its sign) in 11 lowest reported temperatures of growth, most of all on the nitrides, against 79 K for guessing their median. In 11 temperatures of decomposition, many only bounds and none on Cu or Ni, it was off by 264 K (51%; +264 K), or 135 K (26%; +84 K) with graphite, against 66 K. Those figures count as 650 °C the 2 that didn't grow below that, and the 7 that didn't decompose (1 with graphite)."], "members": [{"member": "Al(CH3)3", "note": "None up to 923 K in rev-vdW-DF2, r²SCAN+rVV10, optB88-vdW and RPBE. In the model all sites are alike, and each fragment and top has the best place that was found, so on this face every site can act as the step's edge, and the terraces have no paths of their own. As the precursor lands, a ligand already lets go of much of its hold on the metal, so its binding includes that, and its first barriers aren't those of the whole molecule. Whether a search finds such a form is partly chance, and can make similar precursors' binding differ by over 2 eV. The precursor's carbon has no sink in the model's main runs, so any that stays shuts the face, and limits the growth by assumption. A lack of deposition by the precursor alone, or a window's upper end, is therefore no sign that it's stable. In the other limit, if its carbon can also become graphite with no barrier, which may be too easy, the precursor alone first goes on depositing at 250 °C in rev-vdW-DF2. Only bare C atoms and chains become graphite, so any other fragments can jam the face, and delay that by over 100 K."}, {"member": "B2H6", "note": "None up to 923 K in rev-vdW-DF2, r²SCAN+rVV10, optB88-vdW and RPBE. In the model all sites are alike, and each fragment and top has the best place that was found, so on this face every site can act as the step's edge, and the terraces have no paths of their own. As the precursor lands, a ligand already lets go of much of its hold on the metal, so its binding includes that, and its first barriers aren't those of the whole molecule. Whether a search finds such a form is partly chance, and can make similar precursors' binding differ by over 2 eV. The precursor's carbon has no sink in the model's main runs, so any that stays shuts the face, and limits the growth by assumption. A lack of deposition by the precursor alone, or a window's upper end, is therefore no sign that it's stable. In the other limit, if its carbon can also become graphite with no barrier, which may be too easy, the precursor alone first goes on depositing at 250 °C in rev-vdW-DF2. Only bare C atoms and chains become graphite, so any other fragments can jam the face, and delay that by over 100 K. Near or below the simulated amounts of B*, DFT's layers rebuild the face or react, so their saturation is unsure, and a real face may go on reacting."}, {"member": "CH3OH", "note": "None up to 923 K in rev-vdW-DF2, r²SCAN+rVV10, optB88-vdW and RPBE. In the model all sites are alike, and each fragment and top has the best place that was found, so on this face every site can act as the step's edge, and the terraces have no paths of their own. As the precursor lands, a ligand already lets go of much of its hold on the metal, so its binding includes that, and its first barriers aren't those of the whole molecule. Whether a search finds such a form is partly chance, and can make similar precursors' binding differ by over 2 eV. The precursor's carbon has no sink in the model's main runs, so any that stays shuts the face, and limits the growth by assumption. A lack of deposition by the precursor alone, or a window's upper end, is therefore no sign that it's stable. In the other limit, if its carbon can also become graphite with no barrier, which may be too easy, the precursor alone first goes on depositing at 250 °C in rev-vdW-DF2. Only bare C atoms and chains become graphite, so any other fragments can jam the face, and delay that by over 100 K."}, {"member": "H2", "note": "None up to 923 K in rev-vdW-DF2, r²SCAN+rVV10, optB88-vdW and RPBE. The cycles already deposit from 448 K in r²SCAN+rVV10 (solid C) and 523 K in optB88-vdW (solid C), and only the favouring of that solid keeps this from counting. How much of it would form wasn't calculated. In the model all sites are alike, and each fragment and top has the best place that was found, so on this face every site can act as the step's edge, and the terraces have no paths of their own. As the precursor lands, a ligand already lets go of much of its hold on the metal, so its binding includes that, and its first barriers aren't those of the whole molecule. Whether a search finds such a form is partly chance, and can make similar precursors' binding differ by over 2 eV. The precursor's carbon has no sink in the model's main runs, so any that stays shuts the face, and limits the growth by assumption. A lack of deposition by the precursor alone, or a window's upper end, is therefore no sign that it's stable. In the other limit, if its carbon can also become graphite with no barrier, which may be too easy, the precursor alone first goes on depositing at 250 °C in rev-vdW-DF2. Only bare C atoms and chains become graphite, so any other fragments can jam the face, and delay that by over 100 K."}, {"member": "H2O", "note": "With shared crowding, 548 K. At 300 °C rev-vdW-DF2 favours solid C after Ru(acac)3, by 0.57 eV an atom; and RuO2 after H2O, by 0.13 eV an atom. The model keeps such atoms on top, for another dose to remove, so a real film may be less pure, or that solid. In the model all sites are alike, and each fragment and top has the best place that was found, so on this face every site can act as the step's edge, and the terraces have no paths of their own. As the precursor lands, a ligand already lets go of much of its hold on the metal, so its binding includes that, and its first barriers aren't those of the whole molecule. Whether a search finds such a form is partly chance, and can make similar precursors' binding differ by over 2 eV. The precursor's carbon has no sink in the model's main runs, so any that stays shuts the face, and limits the growth by assumption. A lack of deposition by the precursor alone, or a window's upper end, is therefore no sign that it's stable. In the other limit, if its carbon can also become graphite with no barrier, which may be too easy, the precursor alone first goes on depositing at 250 °C in rev-vdW-DF2. Only bare C atoms and chains become graphite, so any other fragments can jam the face, and delay that by over 100 K.", "rev-vdW-DF2": 473.0, "r²SCAN+rVV10": 448.0, "optB88-vdW": 498.0, "RPBE": 448.0}, {"member": "HCOOH", "note": "With shared crowding, 548 K. At 325 °C rev-vdW-DF2 favours solid C after Ru(acac)3, by 0.54 eV an atom. The model keeps such atoms on top, for another dose to remove, so a real film may be less pure, or that solid. In the model all sites are alike, and each fragment and top has the best place that was found, so on this face every site can act as the step's edge, and the terraces have no paths of their own. As the precursor lands, a ligand already lets go of much of its hold on the metal, so its binding includes that, and its first barriers aren't those of the whole molecule. Whether a search finds such a form is partly chance, and can make similar precursors' binding differ by over 2 eV. The precursor's carbon has no sink in the model's main runs, so any that stays shuts the face, and limits the growth by assumption. A lack of deposition by the precursor alone, or a window's upper end, is therefore no sign that it's stable. In the other limit, if its carbon can also become graphite with no barrier, which may be too easy, the precursor alone first goes on depositing at 250 °C in rev-vdW-DF2. Only bare C atoms and chains become graphite, so any other fragments can jam the face, and delay that by over 100 K.", "rev-vdW-DF2": 523.0, "r²SCAN+rVV10": 498.0, "optB88-vdW": 498.0, "RPBE": 448.0}, {"member": "N2H4", "note": "With shared crowding, 748 K. At 400 °C rev-vdW-DF2 favours solid C after Ru(acac)3, by 0.40 eV an atom. The model keeps such atoms on top, for another dose to remove, so a real film may be less pure, or that solid. In the model all sites are alike, and each fragment and top has the best place that was found, so on this face every site can act as the step's edge, and the terraces have no paths of their own. As the precursor lands, a ligand already lets go of much of its hold on the metal, so its binding includes that, and its first barriers aren't those of the whole molecule. Whether a search finds such a form is partly chance, and can make similar precursors' binding differ by over 2 eV. The precursor's carbon has no sink in the model's main runs, so any that stays shuts the face, and limits the growth by assumption. A lack of deposition by the precursor alone, or a window's upper end, is therefore no sign that it's stable. In the other limit, if its carbon can also become graphite with no barrier, which may be too easy, the precursor alone first goes on depositing at 250 °C in rev-vdW-DF2. Only bare C atoms and chains become graphite, so any other fragments can jam the face, and delay that by over 100 K.", "rev-vdW-DF2": 673.0, "r²SCAN+rVV10": 698.0, "optB88-vdW": 648.0, "RPBE": 673.0}, {"member": "NH3", "note": "With shared crowding, 873 K. The cycles already deposit from 723 K in rev-vdW-DF2 (solid C) and 698 K in optB88-vdW (solid C), and only the favouring of that solid keeps this from counting. How much of it would form wasn't calculated. In the model all sites are alike, and each fragment and top has the best place that was found, so on this face every site can act as the step's edge, and the terraces have no paths of their own. As the precursor lands, a ligand already lets go of much of its hold on the metal, so its binding includes that, and its first barriers aren't those of the whole molecule. Whether a search finds such a form is partly chance, and can make similar precursors' binding differ by over 2 eV. The precursor's carbon has no sink in the model's main runs, so any that stays shuts the face, and limits the growth by assumption. A lack of deposition by the precursor alone, or a window's upper end, is therefore no sign that it's stable. In the other limit, if its carbon can also become graphite with no barrier, which may be too easy, the precursor alone first goes on depositing at 250 °C in rev-vdW-DF2. Only bare C atoms and chains become graphite, so any other fragments can jam the face, and delay that by over 100 K.", "rev-vdW-DF2": 748.0, "r²SCAN+rVV10": 748.0, "optB88-vdW": 723.0, "RPBE": 698.0}, {"member": "O2", "note": "With shared crowding, none. The cycles already deposit from 398 K in r²SCAN+rVV10 (solid RuO2), and only the favouring of that solid keeps this from counting. How much of it would form wasn't calculated. At 300 °C rev-vdW-DF2 favours solid C after Ru(acac)3, by 0.52 eV an atom; and RuO2 after O2, by 0.68 eV an atom. The model keeps such atoms on top, for another dose to remove, so a real film may be less pure, or that solid. In the model all sites are alike, and each fragment and top has the best place that was found, so on this face every site can act as the step's edge, and the terraces have no paths of their own. As the precursor lands, a ligand already lets go of much of its hold on the metal, so its binding includes that, and its first barriers aren't those of the whole molecule. Whether a search finds such a form is partly chance, and can make similar precursors' binding differ by over 2 eV. The precursor's carbon has no sink in the model's main runs, so any that stays shuts the face, and limits the growth by assumption. A lack of deposition by the precursor alone, or a window's upper end, is therefore no sign that it's stable. In the other limit, if its carbon can also become graphite with no barrier, which may be too easy, the precursor alone first goes on depositing at 250 °C in rev-vdW-DF2. Only bare C atoms and chains become graphite, so any other fragments can jam the face, and delay that by over 100 K. RuO2 or RuO3 leaves as fast as its vapour pressure in the model allows at 550 to 650 °C in rev-vdW-DF2; 600 to 650 °C in r²SCAN+rVV10; 525 to 650 °C in optB88-vdW; 400 to 575 °C in RPBE. That rate is an upper bound, and the pressure can be several powers of ten off, so any etching, onset or end of growth there is unsure. Up to 400 °C the film is etched as RuO4 in only some functionals (250 to 400 °C in RPBE), so that may be their error. Near or below the simulated amounts of O*, DFT's layers rebuild the face or react, so their saturation is unsure, and a real face may go on reacting.", "rev-vdW-DF2": 473.0, "r²SCAN+rVV10": 423.0, "optB88-vdW": 498.0, "RPBE": 448.0}, {"member": "O2 and then H2", "note": "With shared crowding, 523 K. At 275 °C rev-vdW-DF2 favours solid C after Ru(acac)3, by 0.57 eV an atom; and RuO2 after O2, by 0.70 eV an atom. The model keeps such atoms on top, for another dose to remove, so a real film may be less pure, or that solid. In the model all sites are alike, and each fragment and top has the best place that was found, so on this face every site can act as the step's edge, and the terraces have no paths of their own. As the precursor lands, a ligand already lets go of much of its hold on the metal, so its binding includes that, and its first barriers aren't those of the whole molecule. Whether a search finds such a form is partly chance, and can make similar precursors' binding differ by over 2 eV. The precursor's carbon has no sink in the model's main runs, so any that stays shuts the face, and limits the growth by assumption. A lack of deposition by the precursor alone, or a window's upper end, is therefore no sign that it's stable. In the other limit, if its carbon can also become graphite with no barrier, which may be too easy, the precursor alone first goes on depositing at 250 °C in rev-vdW-DF2. Only bare C atoms and chains become graphite, so any other fragments can jam the face, and delay that by over 100 K. RuO2 or RuO3 leaves as fast as its vapour pressure in the model allows at 550 to 650 °C in rev-vdW-DF2; 600 to 650 °C in r²SCAN+rVV10; 525 to 650 °C in optB88-vdW; 400 to 575 °C in RPBE. That rate is an upper bound, and the pressure can be several powers of ten off, so any etching, onset or end of growth there is unsure. Up to 400 °C the film is etched as RuO4 in only some functionals (250 to 400 °C in RPBE), so that may be their error.", "rev-vdW-DF2": 423.0, "r²SCAN+rVV10": 448.0, "optB88-vdW": 448.0, "RPBE": 448.0}, {"member": "O3", "note": "With shared crowding, none. At 300 °C rev-vdW-DF2 favours solid C after Ru(acac)3, by 0.52 eV an atom; and RuO2 after O3, by 0.68 eV an atom. The model keeps such atoms on top, for another dose to remove, so a real film may be less pure, or that solid. In the model all sites are alike, and each fragment and top has the best place that was found, so on this face every site can act as the step's edge, and the terraces have no paths of their own. As the precursor lands, a ligand already lets go of much of its hold on the metal, so its binding includes that, and its first barriers aren't those of the whole molecule. Whether a search finds such a form is partly chance, and can make similar precursors' binding differ by over 2 eV. The precursor's carbon has no sink in the model's main runs, so any that stays shuts the face, and limits the growth by assumption. A lack of deposition by the precursor alone, or a window's upper end, is therefore no sign that it's stable. In the other limit, if its carbon can also become graphite with no barrier, which may be too easy, the precursor alone first goes on depositing at 250 °C in rev-vdW-DF2. Only bare C atoms and chains become graphite, so any other fragments can jam the face, and delay that by over 100 K. RuO2 or RuO3 leaves as fast as its vapour pressure in the model allows at 550 to 650 °C in rev-vdW-DF2; 600 to 650 °C in r²SCAN+rVV10; 525 to 650 °C in optB88-vdW; 400 to 600 °C in RPBE. That rate is an upper bound, and the pressure can be several powers of ten off, so any etching, onset or end of growth there is unsure. Up to 400 °C the film is etched as RuO4 in only some functionals (250 to 400 °C in RPBE), so that may be their error. Near or below the simulated amounts of O*, DFT's layers rebuild the face or react, so their saturation is unsure, and a real face may go on reacting.", "rev-vdW-DF2": 473.0, "r²SCAN+rVV10": 423.0, "optB88-vdW": 498.0, "RPBE": 448.0}, {"member": "O3 and then H2", "note": "With shared crowding, 523 K. At 275 °C rev-vdW-DF2 favours solid C after Ru(acac)3, by 0.57 eV an atom; and RuO2 after O3, by 0.70 eV an atom. The model keeps such atoms on top, for another dose to remove, so a real film may be less pure, or that solid. In the model all sites are alike, and each fragment and top has the best place that was found, so on this face every site can act as the step's edge, and the terraces have no paths of their own. As the precursor lands, a ligand already lets go of much of its hold on the metal, so its binding includes that, and its first barriers aren't those of the whole molecule. Whether a search finds such a form is partly chance, and can make similar precursors' binding differ by over 2 eV. The precursor's carbon has no sink in the model's main runs, so any that stays shuts the face, and limits the growth by assumption. A lack of deposition by the precursor alone, or a window's upper end, is therefore no sign that it's stable. In the other limit, if its carbon can also become graphite with no barrier, which may be too easy, the precursor alone first goes on depositing at 250 °C in rev-vdW-DF2. Only bare C atoms and chains become graphite, so any other fragments can jam the face, and delay that by over 100 K. RuO2 or RuO3 leaves as fast as its vapour pressure in the model allows at 550 to 650 °C in rev-vdW-DF2; 600 to 650 °C in r²SCAN+rVV10; 525 to 650 °C in optB88-vdW; 400 to 600 °C in RPBE. That rate is an upper bound, and the pressure can be several powers of ten off, so any etching, onset or end of growth there is unsure. Up to 400 °C the film is etched as RuO4 in only some functionals (250 to 400 °C in RPBE), so that may be their error.", "rev-vdW-DF2": 423.0, "r²SCAN+rVV10": 448.0, "optB88-vdW": 448.0, "RPBE": 448.0}, {"member": "Si2H6", "note": "None up to 923 K in rev-vdW-DF2, r²SCAN+rVV10, optB88-vdW and RPBE. In the model all sites are alike, and each fragment and top has the best place that was found, so on this face every site can act as the step's edge, and the terraces have no paths of their own. As the precursor lands, a ligand already lets go of much of its hold on the metal, so its binding includes that, and its first barriers aren't those of the whole molecule. Whether a search finds such a form is partly chance, and can make similar precursors' binding differ by over 2 eV. The precursor's carbon has no sink in the model's main runs, so any that stays shuts the face, and limits the growth by assumption. A lack of deposition by the precursor alone, or a window's upper end, is therefore no sign that it's stable. In the other limit, if its carbon can also become graphite with no barrier, which may be too easy, the precursor alone first goes on depositing at 250 °C in rev-vdW-DF2. Only bare C atoms and chains become graphite, so any other fragments can jam the face, and delay that by over 100 K. Near or below the simulated amounts of Si*, DFT's layers rebuild the face or react, so their saturation is unsure, and a real face may go on reacting."}, {"member": "SiH4", "note": "None up to 923 K in rev-vdW-DF2, r²SCAN+rVV10, optB88-vdW and RPBE. In the model all sites are alike, and each fragment and top has the best place that was found, so on this face every site can act as the step's edge, and the terraces have no paths of their own. As the precursor lands, a ligand already lets go of much of its hold on the metal, so its binding includes that, and its first barriers aren't those of the whole molecule. Whether a search finds such a form is partly chance, and can make similar precursors' binding differ by over 2 eV. The precursor's carbon has no sink in the model's main runs, so any that stays shuts the face, and limits the growth by assumption. A lack of deposition by the precursor alone, or a window's upper end, is therefore no sign that it's stable. In the other limit, if its carbon can also become graphite with no barrier, which may be too easy, the precursor alone first goes on depositing at 250 °C in rev-vdW-DF2. Only bare C atoms and chains become graphite, so any other fragments can jam the face, and delay that by over 100 K. Near or below the simulated amounts of Si*, DFT's layers rebuild the face or react, so their saturation is unsure, and a real face may go on reacting."}], "agreement": {"margin": 25.0, "all methods but RPBE": {"on_each_member's_sign": {"agree": 8, "disagree": 0}, "on_each_pair's_order": {"agree": 15, "disagree": 0, "too_close_to_tell": 13}}, "all methods": {"on_each_member's_sign": {"agree": 8, "disagree": 0}, "on_each_pair's_order": {"agree": 12, "disagree": 0, "too_close_to_tell": 16}}, "r²SCAN+rVV10 against rev-vdW-DF2": {"on_each_member's_sign": {"agree": 8, "disagree": 0}, "on_each_pair's_order": {"agree": 18, "disagree": 0, "too_close_to_tell": 10}, "mean_difference": -9.38, "mean_absolute_difference_as_percent_of_the_mean_size": 5.3, "mean_absolute_difference_in_changes_between_members_as_percent_of_their_mean_size": 29.3}, "optB88-vdW against rev-vdW-DF2": {"on_each_member's_sign": {"agree": 8, "disagree": 0}, "on_each_pair's_order": {"agree": 21, "disagree": 0, "too_close_to_tell": 7}, "mean_difference": 6.25, "mean_absolute_difference_as_percent_of_the_mean_size": 4.8, "mean_absolute_difference_in_changes_between_members_as_percent_of_their_mean_size": 20.4}, "RPBE against rev-vdW-DF2": {"on_each_member's_sign": {"agree": 8, "disagree": 0}, "on_each_pair's_order": {"agree": 12, "disagree": 0, "too_close_to_tell": 16}, "mean_difference": -18.8, "mean_absolute_difference_as_percent_of_the_mean_size": 5.9, "mean_absolute_difference_in_changes_between_members_as_percent_of_their_mean_size": 31.3}}}, {"quantity": "the width of the film's window of self-limited growth up to 400 °C, in K (25 for each temperature in it)", "methods_and_checks": ["Our own mean-field simulations of thermal ALD on one face of the film, every 25 °C from 50 to 650 °C, with rate constants from plane-wave DFT: rev-vdW-DF2's structures and vibrations, and each functional's single points. Doses are 10 Pa of the precursor for 2 s and 100 Pa of each co-reactant for 10 s. optB88-vdW is close kin to rev-vdW-DF2, and RPBE has no dispersion, which can give a molecule a false barrier to landing. The model has only the film's own surface and buries free carbon only where a quantity says so, so it can miss the decomposition that ends a real window. It assumes that by-products never return, so that an uphill cycle can run, that a dose of Si or B limits itself, and that just one layer of a compound film can react in a cycle, and mixes freely. It also assumes that H and a co-reactant's own species don't crowd the precursor's, though in DFT's layers they do. Many windows rest on that, so a note gives rev-vdW-DF2's value with shared crowding where it differs. Each cycle has its own list of steps, whose choice can change a carbon-bearing precursor's growth hundreds of times, and decide whether there is any. A full layer can jam, since a step's products need their whole size in it, which can give a false lack of growth. Growth can be very sensitive to those sizes: making one residue 7% smaller cut one cycle's a hundredfold, and giving fragments that differ only in H their own sizes, in place of one, moved some onsets by over 200 K, in several functionals alike. Growth counts as the film's where it's near its composition, the precursor doesn't go on depositing with its residues, and no one foreign solid stays favoured, with over one atom a nm² of its foreign elements on the face, through all the doses (in unlimited growth, the precursor's) of the last cycle, or of most of the last ones where they swing. One usually is after some dose, so a real film may be impure. Growth doesn't count as self-limited where a longer dose of the precursor, or of a co-reactant with Al or Zn, was found to raise the deposit steeply, to several layers. All four functionals put every checked deposition from a halide, a carbonyl or RuO4 too far uphill, by about half of its enthalpy's mean size, so a lack of growth, or etching, may be false even where they agree. This model missed our pass mark against published processes (70% of each outcome right, and temperatures within 50 K, better than guessing their median and 75% in order). So did an earlier version, whose cases guided its changes. It ran at its own doses, on flat faces, and is fitted to no case, but wasn't built blind to any. Growth counted, self-limited or not, at any temperature that the paper tried, unless one foreign solid stayed favoured. The figures are rev-vdW-DF2's. Its new cases are too few for a pass. Of 6 processes that grew the metal, it grew it in 3, but all of those are just old cases with one more dose. In 6 that grew an oxide or a nitride, it grew no metal, but nothing else either. For 7 precursors, its temperatures of decomposition were a mean 219 K from the published ones (42% of the absolute temperature; +162 K with its sign), or 120 K (23%; +40 K) if their carbon can become graphite, against 85 K for guessing their median. Many of the published ones are only upper bounds, and one is disputed. On the old cases, which are no test of the changes, it grew the metal in 19 of the 24 that did (RPBE in 4, and rev-vdW-DF2 in 2 if every adsorbate crowds every other), and wrongly in 3 of the 11 that didn't. It was off by 78 K (16%; +58 K) in 18 lowest reported temperatures of growth, against 47 K for guessing, and by 267 K (50%; +255 K) in 8 of decomposition, or 126 K (24%; +37 K) with graphite, against 86 K. Temperatures outside 50 to 650 °C count as those ends, and without graphite 9 of the 15 precursors didn't decompose below 650 °C. Most of the processes that grew the metal burn the ligands of Ru, Rh or Ir, and none confirms the model's growth from a chloride, or of a silicide or an aluminide. The model also missed our pass mark on published processes for Co, Cu, Ni, Pt, W and four nitrides, with no silicide or aluminide among them. They were listed beforehand, but the model was then changed after runs on closely related cycles, and a few weren't calculated. In rev-vdW-DF2 it grew the metal in 13 of 15 that did (7 if every adsorbate crowds every other, and 4 in RPBE), though two of those were only a Cu precursor's own decomposition. The count stayed at 13 until more of nitrogen's steps were added, which made it 14, but that came after these results had been seen, so the gain is no test. It grew the metal in just 2 of 12 more that had been set aside as poorer tests. It grew a conducting nitride in 2 of 10 that did, and only from 450 °C. Of 28 that gave an oxide, another nitride or nothing, it wrongly grew the conductor in 11 (4 with that crowding), and nothing in 14. With O₂ or O₃ as the only co-reactant, all 12 processes of Co, Cu, Ni and W really gave oxides, but it gave the metal in 7. It was off by a mean 122 K (23% of the absolute temperature; +89 K with its sign) in 11 lowest reported temperatures of growth, most of all on the nitrides, against 79 K for guessing their median. In 11 temperatures of decomposition, many only bounds and none on Cu or Ni, it was off by 264 K (51%; +264 K), or 135 K (26%; +84 K) with graphite, against 66 K. Those figures count as 650 °C the 2 that didn't grow below that, and the 7 that didn't decompose (1 with graphite)."], "members": [{"member": "Al(CH3)3", "note": "In the model all sites are alike, and each fragment and top has the best place that was found, so on this face every site can act as the step's edge, and the terraces have no paths of their own. As the precursor lands, a ligand already lets go of much of its hold on the metal, so its binding includes that, and its first barriers aren't those of the whole molecule. Whether a search finds such a form is partly chance, and can make similar precursors' binding differ by over 2 eV. The precursor's carbon has no sink in the model's main runs, so any that stays shuts the face, and limits the growth by assumption. A lack of deposition by the precursor alone, or a window's upper end, is therefore no sign that it's stable. In the other limit, if its carbon can also become graphite with no barrier, which may be too easy, the precursor alone first goes on depositing at 250 °C in rev-vdW-DF2. Only bare C atoms and chains become graphite, so any other fragments can jam the face, and delay that by over 100 K.", "rev-vdW-DF2": 0.0, "r²SCAN+rVV10": 0.0, "optB88-vdW": 0.0, "RPBE": 0.0}, {"member": "B2H6", "note": "In the model all sites are alike, and each fragment and top has the best place that was found, so on this face every site can act as the step's edge, and the terraces have no paths of their own. As the precursor lands, a ligand already lets go of much of its hold on the metal, so its binding includes that, and its first barriers aren't those of the whole molecule. Whether a search finds such a form is partly chance, and can make similar precursors' binding differ by over 2 eV. The precursor's carbon has no sink in the model's main runs, so any that stays shuts the face, and limits the growth by assumption. A lack of deposition by the precursor alone, or a window's upper end, is therefore no sign that it's stable. In the other limit, if its carbon can also become graphite with no barrier, which may be too easy, the precursor alone first goes on depositing at 250 °C in rev-vdW-DF2. Only bare C atoms and chains become graphite, so any other fragments can jam the face, and delay that by over 100 K. Near or below the simulated amounts of B*, DFT's layers rebuild the face or react, so their saturation is unsure, and a real face may go on reacting.", "rev-vdW-DF2": 0.0, "r²SCAN+rVV10": 0.0, "optB88-vdW": 0.0, "RPBE": 0.0}, {"member": "CH3OH", "note": "In the model all sites are alike, and each fragment and top has the best place that was found, so on this face every site can act as the step's edge, and the terraces have no paths of their own. As the precursor lands, a ligand already lets go of much of its hold on the metal, so its binding includes that, and its first barriers aren't those of the whole molecule. Whether a search finds such a form is partly chance, and can make similar precursors' binding differ by over 2 eV. The precursor's carbon has no sink in the model's main runs, so any that stays shuts the face, and limits the growth by assumption. A lack of deposition by the precursor alone, or a window's upper end, is therefore no sign that it's stable. In the other limit, if its carbon can also become graphite with no barrier, which may be too easy, the precursor alone first goes on depositing at 250 °C in rev-vdW-DF2. Only bare C atoms and chains become graphite, so any other fragments can jam the face, and delay that by over 100 K.", "rev-vdW-DF2": 0.0, "r²SCAN+rVV10": 0.0, "optB88-vdW": 0.0, "RPBE": 0.0}, {"member": "H2", "note": "In the model all sites are alike, and each fragment and top has the best place that was found, so on this face every site can act as the step's edge, and the terraces have no paths of their own. As the precursor lands, a ligand already lets go of much of its hold on the metal, so its binding includes that, and its first barriers aren't those of the whole molecule. Whether a search finds such a form is partly chance, and can make similar precursors' binding differ by over 2 eV. The precursor's carbon has no sink in the model's main runs, so any that stays shuts the face, and limits the growth by assumption. A lack of deposition by the precursor alone, or a window's upper end, is therefore no sign that it's stable. In the other limit, if its carbon can also become graphite with no barrier, which may be too easy, the precursor alone first goes on depositing at 250 °C in rev-vdW-DF2. Only bare C atoms and chains become graphite, so any other fragments can jam the face, and delay that by over 100 K.", "rev-vdW-DF2": 0.0, "r²SCAN+rVV10": 0.0, "optB88-vdW": 0.0, "RPBE": 0.0}, {"member": "H2O", "note": "With shared crowding, 25 K. The precursor's own deposition leaves 75 K of rev-vdW-DF2's window if its carbon can also become graphite with no barrier. At 300 °C rev-vdW-DF2 favours solid C after Ru(acac)3, by 0.57 eV an atom; and RuO2 after H2O, by 0.13 eV an atom. The model keeps such atoms on top, for another dose to remove, so a real film may be less pure, or that solid. In the model all sites are alike, and each fragment and top has the best place that was found, so on this face every site can act as the step's edge, and the terraces have no paths of their own. As the precursor lands, a ligand already lets go of much of its hold on the metal, so its binding includes that, and its first barriers aren't those of the whole molecule. Whether a search finds such a form is partly chance, and can make similar precursors' binding differ by over 2 eV. The precursor's carbon has no sink in the model's main runs, so any that stays shuts the face, and limits the growth by assumption. A lack of deposition by the precursor alone, or a window's upper end, is therefore no sign that it's stable. In the other limit, if its carbon can also become graphite with no barrier, which may be too easy, the precursor alone first goes on depositing at 250 °C in rev-vdW-DF2. Only bare C atoms and chains become graphite, so any other fragments can jam the face, and delay that by over 100 K.", "rev-vdW-DF2": 225.0, "r²SCAN+rVV10": 250.0, "optB88-vdW": 200.0, "RPBE": 250.0}, {"member": "HCOOH", "note": "With shared crowding, 50 K. The precursor's own deposition leaves 0 K of rev-vdW-DF2's window if its carbon can also become graphite with no barrier. At 325 °C rev-vdW-DF2 favours solid C after Ru(acac)3, by 0.54 eV an atom. The model keeps such atoms on top, for another dose to remove, so a real film may be less pure, or that solid. In the model all sites are alike, and each fragment and top has the best place that was found, so on this face every site can act as the step's edge, and the terraces have no paths of their own. As the precursor lands, a ligand already lets go of much of its hold on the metal, so its binding includes that, and its first barriers aren't those of the whole molecule. Whether a search finds such a form is partly chance, and can make similar precursors' binding differ by over 2 eV. The precursor's carbon has no sink in the model's main runs, so any that stays shuts the face, and limits the growth by assumption. A lack of deposition by the precursor alone, or a window's upper end, is therefore no sign that it's stable. In the other limit, if its carbon can also become graphite with no barrier, which may be too easy, the precursor alone first goes on depositing at 250 °C in rev-vdW-DF2. Only bare C atoms and chains become graphite, so any other fragments can jam the face, and delay that by over 100 K.", "rev-vdW-DF2": 175.0, "r²SCAN+rVV10": 200.0, "optB88-vdW": 200.0, "RPBE": 250.0}, {"member": "N2H4", "note": "With shared crowding, 0 K. The precursor's own deposition leaves 0 K of rev-vdW-DF2's window if its carbon can also become graphite with no barrier. At 400 °C rev-vdW-DF2 favours solid C after Ru(acac)3, by 0.40 eV an atom. The model keeps such atoms on top, for another dose to remove, so a real film may be less pure, or that solid. In the model all sites are alike, and each fragment and top has the best place that was found, so on this face every site can act as the step's edge, and the terraces have no paths of their own. As the precursor lands, a ligand already lets go of much of its hold on the metal, so its binding includes that, and its first barriers aren't those of the whole molecule. Whether a search finds such a form is partly chance, and can make similar precursors' binding differ by over 2 eV. The precursor's carbon has no sink in the model's main runs, so any that stays shuts the face, and limits the growth by assumption. A lack of deposition by the precursor alone, or a window's upper end, is therefore no sign that it's stable. In the other limit, if its carbon can also become graphite with no barrier, which may be too easy, the precursor alone first goes on depositing at 250 °C in rev-vdW-DF2. Only bare C atoms and chains become graphite, so any other fragments can jam the face, and delay that by over 100 K.", "rev-vdW-DF2": 25.0, "r²SCAN+rVV10": 0.0, "optB88-vdW": 50.0, "RPBE": 25.0}, {"member": "NH3", "note": "In the model all sites are alike, and each fragment and top has the best place that was found, so on this face every site can act as the step's edge, and the terraces have no paths of their own. As the precursor lands, a ligand already lets go of much of its hold on the metal, so its binding includes that, and its first barriers aren't those of the whole molecule. Whether a search finds such a form is partly chance, and can make similar precursors' binding differ by over 2 eV. The precursor's carbon has no sink in the model's main runs, so any that stays shuts the face, and limits the growth by assumption. A lack of deposition by the precursor alone, or a window's upper end, is therefore no sign that it's stable. In the other limit, if its carbon can also become graphite with no barrier, which may be too easy, the precursor alone first goes on depositing at 250 °C in rev-vdW-DF2. Only bare C atoms and chains become graphite, so any other fragments can jam the face, and delay that by over 100 K.", "rev-vdW-DF2": 0.0, "r²SCAN+rVV10": 0.0, "optB88-vdW": 0.0, "RPBE": 0.0}, {"member": "O2", "note": "With shared crowding, 0 K. The precursor's own deposition leaves 75 K of rev-vdW-DF2's window if its carbon can also become graphite with no barrier. At 300 °C rev-vdW-DF2 favours solid C after Ru(acac)3, by 0.52 eV an atom; and RuO2 after O2, by 0.68 eV an atom. The model keeps such atoms on top, for another dose to remove, so a real film may be less pure, or that solid. In the model all sites are alike, and each fragment and top has the best place that was found, so on this face every site can act as the step's edge, and the terraces have no paths of their own. As the precursor lands, a ligand already lets go of much of its hold on the metal, so its binding includes that, and its first barriers aren't those of the whole molecule. Whether a search finds such a form is partly chance, and can make similar precursors' binding differ by over 2 eV. The precursor's carbon has no sink in the model's main runs, so any that stays shuts the face, and limits the growth by assumption. A lack of deposition by the precursor alone, or a window's upper end, is therefore no sign that it's stable. In the other limit, if its carbon can also become graphite with no barrier, which may be too easy, the precursor alone first goes on depositing at 250 °C in rev-vdW-DF2. Only bare C atoms and chains become graphite, so any other fragments can jam the face, and delay that by over 100 K. RuO2 or RuO3 leaves as fast as its vapour pressure in the model allows at 550 to 650 °C in rev-vdW-DF2; 600 to 650 °C in r²SCAN+rVV10; 525 to 650 °C in optB88-vdW; 400 to 575 °C in RPBE. That rate is an upper bound, and the pressure can be several powers of ten off, so any etching, onset or end of growth there is unsure. Up to 400 °C the film is etched as RuO4 in only some functionals (250 to 400 °C in RPBE), so that may be their error. Near or below the simulated amounts of O*, DFT's layers rebuild the face or react, so their saturation is unsure, and a real face may go on reacting.", "rev-vdW-DF2": 225.0, "r²SCAN+rVV10": 275.0, "optB88-vdW": 200.0, "RPBE": 75.0}, {"member": "O2 and then H2", "note": "With shared crowding, 175 K. The precursor's own deposition leaves 125 K of rev-vdW-DF2's window if its carbon can also become graphite with no barrier. At 275 °C rev-vdW-DF2 favours solid C after Ru(acac)3, by 0.57 eV an atom; and RuO2 after O2, by 0.70 eV an atom. The model keeps such atoms on top, for another dose to remove, so a real film may be less pure, or that solid. In the model all sites are alike, and each fragment and top has the best place that was found, so on this face every site can act as the step's edge, and the terraces have no paths of their own. As the precursor lands, a ligand already lets go of much of its hold on the metal, so its binding includes that, and its first barriers aren't those of the whole molecule. Whether a search finds such a form is partly chance, and can make similar precursors' binding differ by over 2 eV. The precursor's carbon has no sink in the model's main runs, so any that stays shuts the face, and limits the growth by assumption. A lack of deposition by the precursor alone, or a window's upper end, is therefore no sign that it's stable. In the other limit, if its carbon can also become graphite with no barrier, which may be too easy, the precursor alone first goes on depositing at 250 °C in rev-vdW-DF2. Only bare C atoms and chains become graphite, so any other fragments can jam the face, and delay that by over 100 K. RuO2 or RuO3 leaves as fast as its vapour pressure in the model allows at 550 to 650 °C in rev-vdW-DF2; 600 to 650 °C in r²SCAN+rVV10; 525 to 650 °C in optB88-vdW; 400 to 575 °C in RPBE. That rate is an upper bound, and the pressure can be several powers of ten off, so any etching, onset or end of growth there is unsure. Up to 400 °C the film is etched as RuO4 in only some functionals (250 to 400 °C in RPBE), so that may be their error.", "rev-vdW-DF2": 275.0, "r²SCAN+rVV10": 250.0, "optB88-vdW": 250.0, "RPBE": 50.0}, {"member": "O3", "note": "With shared crowding, 0 K. The precursor's own deposition leaves 75 K of rev-vdW-DF2's window if its carbon can also become graphite with no barrier. At 300 °C rev-vdW-DF2 favours solid C after Ru(acac)3, by 0.52 eV an atom; and RuO2 after O3, by 0.68 eV an atom. The model keeps such atoms on top, for another dose to remove, so a real film may be less pure, or that solid. In the model all sites are alike, and each fragment and top has the best place that was found, so on this face every site can act as the step's edge, and the terraces have no paths of their own. As the precursor lands, a ligand already lets go of much of its hold on the metal, so its binding includes that, and its first barriers aren't those of the whole molecule. Whether a search finds such a form is partly chance, and can make similar precursors' binding differ by over 2 eV. The precursor's carbon has no sink in the model's main runs, so any that stays shuts the face, and limits the growth by assumption. A lack of deposition by the precursor alone, or a window's upper end, is therefore no sign that it's stable. In the other limit, if its carbon can also become graphite with no barrier, which may be too easy, the precursor alone first goes on depositing at 250 °C in rev-vdW-DF2. Only bare C atoms and chains become graphite, so any other fragments can jam the face, and delay that by over 100 K. RuO2 or RuO3 leaves as fast as its vapour pressure in the model allows at 550 to 650 °C in rev-vdW-DF2; 600 to 650 °C in r²SCAN+rVV10; 525 to 650 °C in optB88-vdW; 400 to 600 °C in RPBE. That rate is an upper bound, and the pressure can be several powers of ten off, so any etching, onset or end of growth there is unsure. Up to 400 °C the film is etched as RuO4 in only some functionals (250 to 400 °C in RPBE), so that may be their error. Near or below the simulated amounts of O*, DFT's layers rebuild the face or react, so their saturation is unsure, and a real face may go on reacting.", "rev-vdW-DF2": 225.0, "r²SCAN+rVV10": 275.0, "optB88-vdW": 200.0, "RPBE": 75.0}, {"member": "O3 and then H2", "note": "With shared crowding, 175 K. The precursor's own deposition leaves 125 K of rev-vdW-DF2's window if its carbon can also become graphite with no barrier. At 275 °C rev-vdW-DF2 favours solid C after Ru(acac)3, by 0.57 eV an atom; and RuO2 after O3, by 0.70 eV an atom. The model keeps such atoms on top, for another dose to remove, so a real film may be less pure, or that solid. In the model all sites are alike, and each fragment and top has the best place that was found, so on this face every site can act as the step's edge, and the terraces have no paths of their own. As the precursor lands, a ligand already lets go of much of its hold on the metal, so its binding includes that, and its first barriers aren't those of the whole molecule. Whether a search finds such a form is partly chance, and can make similar precursors' binding differ by over 2 eV. The precursor's carbon has no sink in the model's main runs, so any that stays shuts the face, and limits the growth by assumption. A lack of deposition by the precursor alone, or a window's upper end, is therefore no sign that it's stable. In the other limit, if its carbon can also become graphite with no barrier, which may be too easy, the precursor alone first goes on depositing at 250 °C in rev-vdW-DF2. Only bare C atoms and chains become graphite, so any other fragments can jam the face, and delay that by over 100 K. RuO2 or RuO3 leaves as fast as its vapour pressure in the model allows at 550 to 650 °C in rev-vdW-DF2; 600 to 650 °C in r²SCAN+rVV10; 525 to 650 °C in optB88-vdW; 400 to 600 °C in RPBE. That rate is an upper bound, and the pressure can be several powers of ten off, so any etching, onset or end of growth there is unsure. Up to 400 °C the film is etched as RuO4 in only some functionals (250 to 400 °C in RPBE), so that may be their error.", "rev-vdW-DF2": 275.0, "r²SCAN+rVV10": 250.0, "optB88-vdW": 250.0, "RPBE": 50.0}, {"member": "Si2H6", "note": "In the model all sites are alike, and each fragment and top has the best place that was found, so on this face every site can act as the step's edge, and the terraces have no paths of their own. As the precursor lands, a ligand already lets go of much of its hold on the metal, so its binding includes that, and its first barriers aren't those of the whole molecule. Whether a search finds such a form is partly chance, and can make similar precursors' binding differ by over 2 eV. The precursor's carbon has no sink in the model's main runs, so any that stays shuts the face, and limits the growth by assumption. A lack of deposition by the precursor alone, or a window's upper end, is therefore no sign that it's stable. In the other limit, if its carbon can also become graphite with no barrier, which may be too easy, the precursor alone first goes on depositing at 250 °C in rev-vdW-DF2. Only bare C atoms and chains become graphite, so any other fragments can jam the face, and delay that by over 100 K. Near or below the simulated amounts of Si*, DFT's layers rebuild the face or react, so their saturation is unsure, and a real face may go on reacting.", "rev-vdW-DF2": 0.0, "r²SCAN+rVV10": 0.0, "optB88-vdW": 0.0, "RPBE": 0.0}, {"member": "SiH4", "note": "In the model all sites are alike, and each fragment and top has the best place that was found, so on this face every site can act as the step's edge, and the terraces have no paths of their own. As the precursor lands, a ligand already lets go of much of its hold on the metal, so its binding includes that, and its first barriers aren't those of the whole molecule. Whether a search finds such a form is partly chance, and can make similar precursors' binding differ by over 2 eV. The precursor's carbon has no sink in the model's main runs, so any that stays shuts the face, and limits the growth by assumption. A lack of deposition by the precursor alone, or a window's upper end, is therefore no sign that it's stable. In the other limit, if its carbon can also become graphite with no barrier, which may be too easy, the precursor alone first goes on depositing at 250 °C in rev-vdW-DF2. Only bare C atoms and chains become graphite, so any other fragments can jam the face, and delay that by over 100 K. Near or below the simulated amounts of Si*, DFT's layers rebuild the face or react, so their saturation is unsure, and a real face may go on reacting.", "rev-vdW-DF2": 0.0, "r²SCAN+rVV10": 0.0, "optB88-vdW": 0.0, "RPBE": 0.0}], "agreement": {"margin": 25.0, "all methods but RPBE": {"on_each_member's_sign": {"agree": 6, "disagree": 0, "too_close_to_tell": 8}, "on_each_pair's_order": {"agree": 50, "disagree": 0, "too_close_to_tell": 41}}, "all methods": {"on_each_member's_sign": {"agree": 6, "disagree": 0, "too_close_to_tell": 8}, "on_each_pair's_order": {"agree": 46, "disagree": 6, "too_close_to_tell": 39}}, "r²SCAN+rVV10 against rev-vdW-DF2": {"on_each_member's_sign": {"agree": 6, "disagree": 0, "too_close_to_tell": 8}, "on_each_pair's_order": {"agree": 53, "disagree": 0, "too_close_to_tell": 38}, "mean_difference": 5.36, "mean_absolute_difference_as_percent_of_the_mean_size": 15.8, "mean_absolute_difference_in_changes_between_members_as_percent_of_their_mean_size": 20.4}, "optB88-vdW against rev-vdW-DF2": {"on_each_member's_sign": {"agree": 6, "disagree": 0, "too_close_to_tell": 8}, "on_each_pair's_order": {"agree": 56, "disagree": 0, "too_close_to_tell": 35}, "mean_difference": -5.36, "mean_absolute_difference_as_percent_of_the_mean_size": 12.3, "mean_absolute_difference_in_changes_between_members_as_percent_of_their_mean_size": 14.5}, "RPBE against rev-vdW-DF2": {"on_each_member's_sign": {"agree": 6, "disagree": 0, "too_close_to_tell": 8}, "on_each_pair's_order": {"agree": 46, "disagree": 6, "too_close_to_tell": 39}, "mean_difference": -46.4, "mean_absolute_difference_as_percent_of_the_mean_size": 59.6, "mean_absolute_difference_in_changes_between_members_as_percent_of_their_mean_size": 76.2}}}]}